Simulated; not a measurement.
{"material": "Fd-3m C(110) on P-3m1 HfS₂(0001)", "family": "junctions of semiconductors and insulators", "design": {"substrate": "HfS2", "film": "C", "fit": 1}, "method": "One abrupt interface between two stoichiometric slabs in vacuum, at 0 K, with the film strained to the substrate. Indices are on the axes of each space group's standard setting. Each crystal was relaxed beforehand in r²SCAN+rVV10 in VASP. The learned potential PET-MAD ranked its faces and endings, and with D3 chose the arrangement, and but for magnetic metals and some other magnets set the film's thinning and inner displacements and each slab's far face, which DFT holds as they are. r²SCAN+rVV10 in our DFT code (PAW, 480 eV, dipole correction) relaxed up to 6 Å on each side of the interface, and the same atoms of each slab alone, for up to three pairs of endings. The values are those of the pair with the highest work of separation less the cost of its two cuts, which is the potential's less what the bare slabs gain in DFT. A bare slab of diamond, Si, Ge or SiC is then run again, as a single point, from alternating spins on its atoms that lack a fourth neighbour. If that lowers it by over 0.02 J/m², the joined cell is run from the same start. A cell that spin lowers by over 0.005 J/m², and leaves with a force of over 0.3 eV/Å, is relaxed again with it, and each cell's lowest state counts. That is done for the first pair of endings, and for any other that trails it by less than the first's bare slabs gain plus 0.15 J/m², and their ranking then counts each joined cell's gain too. Band edges are those of the unstrained bulk crystals in HSE06, plus any spin–orbit shift, lined up by the atoms' potentials in each slab's middle, and followed to the interface along any field there. The spin–orbit shifts of HfS₂ are from r²SCAN in VASP.", "check_against_measurements": {"summary": "The valence offsets were compared with published measurements on 103 pairs, whatever face was measured, and the conduction offsets on 40, many of them derived from measured gaps. They were 0.91 and 0.93 eV off (root mean square). Half of the valence offsets were within 0.38 eV, but 19 missed by over 1 eV, and the worst by 3.9 eV. Sorted afterwards, those with a face that is said to be made neutral by a partly filled plane, or with a warning of a field, did no better than predicting no change, and those with a gap of over 6 eV were about 1.2 eV off. The work and the dipole are unchecked. About a fifth of the library was added after this comparison: most of its magnets, ordered alloys and semimetals, every crystal of over 24 atoms, and those with Pr, Nd or a noble gas.", "properties": {"valence offset": {"bar": "missed, with a mean error in a change of 0.92 eV, against a bar of 0.35 and 1.76 for predicting no change", "least_change_taken_as_resolved": "0.95 eV"}, "conduction offset": {"bar": "missed, with a mean error in a change of 0.70 eV, against a bar of 0.35 and 1.42 for predicting no change", "least_change_taken_as_resolved": "0.95 eV"}}}, "known_limit": "Our DFT code often warns that a k-mesh, which is shifted off Γ, lacks the crystal's symmetry. For 107 bulk crystals with that warning, the HSE06 gaps were within 0.1 eV of VASP's. Its effect on the slabs is untested.", "warnings": ["Nothing tests how far the two crystals would react in time, or whether this interface could be grown. Other faces, endings or oxygen contents can give very different values."], "caution": "Some of these results are doubtful; see the notes after them.", "substrate": {"formula": "HfS2", "space_group": "P-3m1", "lattice_lengths_A": [3.63, 3.63, 5.885], "face": "(0001)", "cells_in_the_ending": 1, "outer_planes_before_relaxing": "S, Hf at 1.4 Å, S at 2.9 Å", "on_the_relaxed_bare_face": "each element's outermost atom lies at a depth of 0.0 Å for S and 1.4 Å for Hf", "hse06_gap_eV": 1.85, "r2scan_rvv10_gap_without_spin_orbit_coupling_eV": 1.33, "spin_orbit_coupling_included": true, "bare_ionisation_energy_eV": 6.81, "bare_electron_affinity_eV": 4.96}, "film": {"formula": "C", "space_group": "Fd-3m", "lattice_lengths_A": [3.559, 3.559, 3.559], "face": "(110)", "cells_in_the_ending": 1, "outer_planes_before_relaxing": "C₂, C₂ at 1.3 Å, C₂ at 2.5 Å", "note": "The lattice lengths are the unstrained crystal's, and the bare levels the strained film's.", "hse06_gap_eV": 5.3, "r2scan_rvv10_gap_without_spin_orbit_coupling_eV": 4.34, "spin_orbit_coupling_included": false, "bare_ionisation_energy_eV": 6.78, "bare_electron_affinity_eV": 1.48}, "fit": "5 cells of C(110) on 4 of HfS₂(0001), with [001] along [11-20], in 45.6 Å² and 168 atoms; the film is strained by +2.0% and −0.1% in the plane and −0.1% along its normal", "values": {"valence_offset_eV": null, "conduction_offset_eV": null, "work_of_separation_J_per_m2": null, "shortest_distance_across_A": null, "interface_dipole_eV": null, "alignment": null}, "standard_errors": {}, "definitions": {"valence_offset_eV": "The film's valence edge less the substrate's.", "conduction_offset_eV": "The film's conduction edge less the substrate's.", "work_of_separation_J_per_m2": "The energy to part the interface into two relaxed slabs, with the film still strained.", "shortest_distance_across_A": "The shortest distance between an atom of the substrate and one of the film.", "interface_dipole_eV": "How far joining raises the film's levels against the substrate's, from where a common vacuum level puts them."}, "search": ["HfS₂ ends, before relaxing and in one cell of its face, in S, Hf at 1.4 Å, S at 2.9 Å", "C ends, before relaxing and in one cell of its face, in C₂, C₂ at 1.3 Å, C₂ at 2.5 Å", "the far face of C, away from the interface, is capped with hydrogen, which the count of atoms includes"], "other_endings": [], "bonding": null, "structure": {"cell_A": [[3.63, 0.0, 0.0], [0.0, 12.574, 0.0], [0.0, 0.0, 50.4]], "symbols": "S Hf S S Hf S S Hf S S Hf S S Hf S S Hf S S Hf S S Hf S S Hf S S Hf S S Hf S S Hf S S Hf S S Hf S S Hf S S Hf S C C C C C C C C C C C C C C C C C C C C C C H H C C C C C C C C C C C C C C C C C C C C C C H H C C C C C C C C C C C C C C C C C C C C C C H H C C C C C C C C C C C C C C C C C C C C C C H H C C C C C C C C C C C C C C C C C C C C C C H H", "substrate_atoms": 48, "positions_from_the_learned_potential_A": [[1.81, 1.04, 7.1], [3.62, 12.56, 8.54], [3.63, 2.09, 9.97], [1.81, 1.05, 12.99], [0.0, 0.0, 14.42], [-0.0, 2.1, 15.86], [1.81, 1.05, 18.87], [0.0, 0.0, 20.31], [-0.0, 2.1, 21.74], [1.91, 0.82, 24.76], [0.16, 0.15, 26.34], [0.01, 2.37, 27.34], [3.63, 4.18, 7.1], [1.81, 3.13, 8.54], [1.81, 5.23, 9.97], [3.63, 4.19, 12.99], [1.81, 3.14, 14.42], [1.81, 5.24, 15.86], [3.63, 4.19, 18.87], [1.81, 3.14, 20.31], [1.81, 5.24, 21.74], [0.01, 4.36, 24.44], [1.83, 3.19, 25.78], [1.8, 5.04, 27.39], [1.81, 7.33, 7.1], [3.62, 6.27, 8.54], [3.63, 8.38, 9.97], [1.81, 7.33, 12.99], [3.63, 6.29, 14.42], [-0.0, 8.38, 15.86], [1.81, 7.33, 18.87], [3.63, 6.29, 20.31], [-0.0, 8.38, 21.74], [1.78, 7.75, 25.36], [3.61, 6.23, 26.09], [3.29, 7.9, 28.2], [3.63, 10.47, 7.1], [1.81, 9.42, 8.54], [1.81, 11.52, 9.97], [3.63, 10.48, 12.99], [1.81, 9.43, 14.42], [1.81, 11.53, 15.86], [3.63, 10.48, 18.87], [1.81, 9.43, 20.31], [1.81, 11.53, 21.74], [3.38, 10.37, 25.89], [1.51, 9.61, 27.57], [1.97, 11.99, 28.17], [1.26, 9.32, 42.38], [0.4, 8.06, 42.38], [3.1, 8.06, 41.16], [2.2, 9.32, 41.16], [1.28, 9.32, 39.9], [0.38, 8.06, 39.9], [3.1, 8.06, 38.65], [2.19, 9.32, 38.65], [1.28, 9.32, 37.39], [0.38, 8.06, 37.39], [3.1, 8.06, 36.14], [2.19, 9.32, 36.14], [1.28, 9.32, 34.88], [0.38, 8.06, 34.88], [3.1, 8.06, 33.62], [2.19, 9.32, 33.62], [1.29, 9.32, 32.35], [0.38, 8.07, 32.36], [3.09, 8.06, 31.1], [2.21, 9.32, 31.07], [1.27, 9.33, 29.86], [0.44, 8.04, 29.89], [1.86, 9.32, 43.29], [3.44, 8.06, 43.3], [1.26, 11.83, 42.38], [0.4, 10.58, 42.38], [3.1, 10.58, 41.16], [2.2, 11.83, 41.16], [1.28, 11.83, 39.9], [0.38, 10.58, 39.9], [3.1, 10.58, 38.65], [2.19, 11.84, 38.65], [1.28, 11.84, 37.39], [0.38, 10.58, 37.39], [3.1, 10.58, 36.14], [2.19, 11.84, 36.14], [1.28, 11.84, 34.88], [0.38, 10.58, 34.88], [3.1, 10.58, 33.62], [2.19, 11.84, 33.62], [1.28, 11.83, 32.35], [0.38, 10.58, 32.35], [3.09, 10.58, 31.05], [2.21, 11.83, 31.08], [1.21, 11.87, 29.87], [0.42, 10.55, 29.85], [1.86, 11.83, 43.29], [3.44, 10.58, 43.3], [1.26, 1.77, 42.38], [0.4, 0.52, 42.38], [3.1, 0.52, 41.16], [2.2, 1.77, 41.16], [1.28, 1.78, 39.9], [0.38, 0.52, 39.9], [3.1, 0.52, 38.65], [2.19, 1.78, 38.65], [1.28, 1.78, 37.39], [0.38, 0.52, 37.39], [3.1, 0.52, 36.14], [2.19, 1.78, 36.14], [1.28, 1.78, 34.88], [0.38, 0.52, 34.88], [3.1, 0.52, 33.62], [2.19, 1.78, 33.62], [1.28, 1.78, 32.38], [0.38, 0.52, 32.38], [3.06, 0.52, 31.1], [2.23, 1.78, 31.1], [1.15, 1.78, 30.05], [0.46, 0.57, 30.04], [1.86, 1.77, 43.29], [3.44, 0.52, 43.3], [1.26, 4.29, 42.38], [0.4, 3.03, 42.38], [3.1, 3.03, 41.16], [2.2, 4.29, 41.16], [1.28, 4.29, 39.9], [0.38, 3.03, 39.9], [3.1, 3.03, 38.65], [2.19, 4.29, 38.65], [1.28, 4.29, 37.39], [0.38, 3.03, 37.39], [3.1, 3.03, 36.14], [2.19, 4.29, 36.14], [1.28, 4.29, 34.88], [0.38, 3.03, 34.88], [3.1, 3.03, 33.62], [2.19, 4.29, 33.62], [1.28, 4.29, 32.38], [0.38, 3.03, 32.38], [3.06, 3.04, 31.1], [2.23, 4.29, 31.1], [1.17, 4.27, 30.07], [0.49, 3.05, 30.06], [1.86, 4.29, 43.29], [3.44, 3.03, 43.3], [1.26, 6.8, 42.38], [0.4, 5.55, 42.38], [3.1, 5.55, 41.16], [2.2, 6.8, 41.16], [1.28, 6.8, 39.9], [0.38, 5.55, 39.9], [3.1, 5.55, 38.65], [2.19, 6.81, 38.65], [1.28, 6.81, 37.39], [0.38, 5.55, 37.39], [3.1, 5.55, 36.14], [2.19, 6.81, 36.14], [1.28, 6.81, 34.88], [0.38, 5.55, 34.88], [3.1, 5.55, 33.62], [2.19, 6.81, 33.62], [1.29, 6.81, 32.38], [0.38, 5.55, 32.38], [3.06, 5.55, 31.1], [2.23, 6.81, 31.1], [1.19, 6.76, 30.05], [0.51, 5.55, 30.06], [1.86, 6.8, 43.29], [3.44, 5.55, 43.3]], "relaxed_positions_A": [[1.81, 1.04, 7.1], [3.62, 12.56, 8.54], [3.63, 2.09, 9.97], [1.81, 1.05, 12.99], [0.0, 0.0, 14.42], [0.0, 2.1, 15.86], [1.81, 1.05, 18.87], [0.0, 0.0, 20.31], [0.0, 2.1, 21.74], [1.88, 0.82, 24.82], [0.15, 0.1, 26.38], [-0.02, 2.36, 27.37], [3.63, 4.18, 7.1], [1.81, 3.13, 8.54], [1.81, 5.23, 9.97], [3.63, 4.19, 12.99], [1.81, 3.14, 14.42], [1.81, 5.24, 15.86], [3.63, 4.19, 18.87], [1.81, 3.14, 20.31], [1.81, 5.24, 21.74], [-0.0, 4.35, 24.49], [1.81, 3.19, 25.85], [1.81, 5.07, 27.43], [1.81, 7.33, 7.1], [3.62, 6.27, 8.54], [3.63, 8.38, 9.97], [1.81, 7.33, 12.99], [3.63, 6.29, 14.42], [0.0, 8.38, 15.86], [1.81, 7.33, 18.87], [3.63, 6.29, 20.31], [0.0, 8.38, 21.74], [1.78, 7.73, 25.3], [3.61, 6.27, 26.12], [3.32, 7.88, 28.24], [3.63, 10.47, 7.1], [1.81, 9.42, 8.54], [1.81, 11.52, 9.97], [3.63, 10.48, 12.99], [1.81, 9.43, 14.42], [1.81, 11.53, 15.86], [3.63, 10.48, 18.87], [1.81, 9.43, 20.31], [1.81, 11.53, 21.74], [3.43, 10.33, 25.92], [1.58, 9.6, 27.65], [1.91, 12.04, 28.2], [1.24, 9.3, 42.44], [0.38, 8.04, 42.44], [3.07, 8.04, 41.22], [2.17, 9.3, 41.22], [1.26, 9.3, 39.97], [0.35, 8.04, 39.97], [3.08, 8.04, 38.72], [2.17, 9.3, 38.72], [1.26, 9.3, 37.46], [0.35, 8.04, 37.46], [3.08, 8.04, 36.2], [2.17, 9.3, 36.2], [1.26, 9.3, 34.95], [0.35, 8.04, 34.95], [3.08, 8.04, 33.69], [2.17, 9.3, 33.69], [1.27, 9.3, 32.42], [0.36, 8.04, 32.42], [3.07, 8.04, 31.15], [2.18, 9.29, 31.14], [1.26, 9.3, 29.91], [0.42, 8.01, 29.95], [1.83, 9.3, 43.36], [3.42, 8.04, 43.36], [1.24, 11.81, 42.44], [0.38, 10.55, 42.44], [3.07, 10.56, 41.22], [2.17, 11.81, 41.22], [1.26, 11.81, 39.97], [0.35, 10.56, 39.97], [3.08, 10.56, 38.72], [2.17, 11.81, 38.72], [1.26, 11.81, 37.46], [0.35, 10.56, 37.46], [3.08, 10.56, 36.2], [2.17, 11.81, 36.2], [1.26, 11.81, 34.95], [0.35, 10.56, 34.95], [3.08, 10.56, 33.69], [2.17, 11.81, 33.69], [1.25, 11.8, 32.42], [0.35, 10.55, 32.41], [3.07, 10.55, 31.11], [2.18, 11.81, 31.14], [1.18, 11.84, 29.94], [0.4, 10.53, 29.9], [1.83, 11.81, 43.36], [3.42, 10.56, 43.36], [1.24, 1.75, 42.44], [0.38, 0.5, 42.44], [3.07, 0.5, 41.22], [2.17, 1.75, 41.22], [1.26, 1.75, 39.97], [0.35, 0.5, 39.97], [3.08, 0.5, 38.72], [2.17, 1.75, 38.72], [1.26, 1.75, 37.46], [0.35, 0.5, 37.46], [3.08, 0.5, 36.2], [2.17, 1.75, 36.2], [1.26, 1.75, 34.95], [0.35, 0.5, 34.95], [3.08, 0.5, 33.69], [2.17, 1.75, 33.69], [1.25, 1.75, 32.45], [0.35, 0.49, 32.45], [3.04, 0.5, 31.17], [2.19, 1.75, 31.17], [1.15, 1.77, 30.1], [0.42, 0.54, 30.09], [1.83, 1.75, 43.36], [3.42, 0.5, 43.36], [1.24, 4.27, 42.44], [0.38, 3.01, 42.44], [3.07, 3.01, 41.22], [2.17, 4.27, 41.22], [1.26, 4.27, 39.97], [0.35, 3.01, 39.97], [3.08, 3.01, 38.72], [2.17, 4.27, 38.72], [1.26, 4.27, 37.46], [0.35, 3.01, 37.46], [3.08, 3.01, 36.2], [2.17, 4.27, 36.2], [1.26, 4.27, 34.95], [0.35, 3.01, 34.95], [3.08, 3.01, 33.69], [2.17, 4.27, 33.69], [1.26, 4.27, 32.45], [0.36, 3.01, 32.45], [3.04, 3.01, 31.17], [2.21, 4.26, 31.17], [1.16, 4.26, 30.11], [0.46, 3.02, 30.11], [1.83, 4.27, 43.36], [3.42, 3.01, 43.36], [1.24, 6.78, 42.44], [0.38, 5.53, 42.44], [3.07, 5.53, 41.22], [2.17, 6.78, 41.22], [1.26, 6.78, 39.97], [0.35, 5.53, 39.97], [3.08, 5.53, 38.72], [2.17, 6.78, 38.72], [1.26, 6.78, 37.46], [0.35, 5.53, 37.46], [3.08, 5.53, 36.2], [2.17, 6.78, 36.2], [1.26, 6.78, 34.95], [0.35, 5.53, 34.95], [3.08, 5.53, 33.69], [2.17, 6.78, 33.69], [1.27, 6.79, 32.45], [0.36, 5.53, 32.45], [3.05, 5.52, 31.17], [2.2, 6.78, 31.17], [1.19, 6.74, 30.09], [0.46, 5.51, 30.1], [1.83, 6.78, 43.36], [3.42, 5.53, 43.36]], "largest_force_eV_per_A": 0.186}, "spins_of_the_dangling_bonds": ["from a start with alternating spins, and in our DFT code's spheres, the 10 atoms with dangling bonds on C's joining face keep 0.23 µB, of both signs, when it's bare, and 0.00 to 0.26 µB, of both signs, in the joined cell", "spin on the dangling bonds of its joining face lowers C's bare slab by 0.22 J/m², once it's relaxed again", "starting the dangling bonds with spin lowers the joined cell by 0.13 J/m², once it's relaxed again"], "notes_on_the_results": {"warnings": ["Alone, the slab of C has states deep in its gap, as a face that isn't fully reconstructed does. Its bare levels, the dipole and the work may therefore be far from a real surface's, and so may the line-up where the crystals hardly bond.", "The joined cell has rearranged, moving an atom of Hf in HfS₂ by 1.5 Å, and another search could end elsewhere.", "The dangling bonds' spins were started only in the collinear ways that the method names, on structures that were found without them. r²SCAN often favours magnetism too much, and the real face may have none."], "why_null": "Values of valence_offset_eV, conduction_offset_eV, work_of_separation_J_per_m2, shortest_distance_across_A, interface_dipole_eV, alignment and bonding that aren't known to be sound are left out."}, "run_times": ["structure search with the learned potential PET-MAD and D3 (168 atoms): 661 s on 16 vCPUs (AMD EPYC).", "r²SCAN+rVV10 potentials and edges of a bulk crystal in our DFT code, 2 runs (2 to 3 atoms): 5 to 7 s each on 16 vCPUs (AMD EPYC).", "HSE06 band edges of a bulk crystal in our DFT code, 2 runs (2 to 3 atoms): 4 to 8 s each on 16 vCPUs (AMD EPYC).", "r²SCAN+rVV10 relaxation of a slab in our DFT code, 4 runs (48 to 168 atoms): 21 to 1,243 s each on 16 vCPUs (AMD EPYC).", "r²SCAN+rVV10 single point of a slab in our DFT code, 3 runs (48 to 168 atoms): 21 to 97 s each on 16 vCPUs (AMD EPYC, Intel Xeon).", "r²SCAN+rVV10 single point of a slab, from further starts of its spins, in our DFT code, 4 runs (120 to 168 atoms): 78 to 396 s each on 16 vCPUs (AMD EPYC, Intel Xeon).", "r²SCAN+rVV10 relaxation of a slab, from further starts of its spins, in our DFT code, 3 runs (120 to 168 atoms): 519 to 3,640 s each on 16 vCPUs (AMD EPYC, Intel Xeon).", "HSE06 band edges of HfS₂, at listed points and over the zone, in our DFT code (3 atoms): 14 s on 16 vCPUs (AMD EPYC).", "HSE06 band edges of C, at listed points and over the zone, in our DFT code (2 atoms): 6 s on 16 vCPUs (AMD EPYC)."]}